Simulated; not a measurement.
{"property": "segregation of a dopant, solute or vacancy to a planar fault", "host": "InP", "host_structure": "zinc-blende", "fault": "antiphase boundary on (1 1 0)", "guest": "Te on a site of P, at a charge of +1", "series": ["Guests on sites of P at the antiphase boundary on (1 1 0) in zinc-blende InP"], "definition": "A segregation energy is that of the cell with the guest at a site, less that with it at the reference, 7.3 Å from the fault's middle. A negative one means that the fault binds the guest. The two elements change places across the boundary, so that as built like atoms bond, as many of each. As the clean fault relaxed, its two sides moved 0.7 Å sideways from the ideal structure's. The cell has a uniform background of opposite charge, and no free carriers. The record is for this charge alone, which needn't be the stable one.", "method": "r²SCAN, with plane waves and PAW, in a fixed periodic cell of 192 sites, in which the faults lie 17 Å apart and the guest 11.8 Å from its images. The learned potential PET-MAD, which knows no charge, relaxed 16 starts, with the guest or its neighbours pushed off each site. r²SCAN relaxed every atom, from each ideal site, shaken and without symmetry. The plane waves faded out smoothly about a cutoff of 360 eV, with Gaussian smearing of 0.01 eV, and energies are taken to zero width. The k-mesh was 2×2×1, shifted off Γ. The DFT code's search for lower electronic states ran on each final structure, and included magnetic ones. HSE06 and PBEsol repeated the main sites as single points on r²SCAN's structures, at 300 and 300 eV. The structures were scaled by 0.995 for PBEsol, which brings the pure host to that functional's own volume. There is no spin–orbit coupling, and no vibration or temperature. Neighbours are listed out to 3.12 Å, or to 1.22 times the nearest one's distance if that is more.", "known_errors": "No segregation energy has been checked against a measurement. Wider or longer cells moved ten guests' energies by 0.003 eV (3%) on average, and at most by 0.019. A search with about three times the starts, and harder shakes, changed one of 32 cases drawn at random by over 0.01 eV: an interstitial H, by 0.08. None of those guests had a lone pair.", "doubts": ["Some of these results are doubtful; see the notes after them."], "segregation_energy_on_the_site_nearest_the_fault's_middle_eV": {"r2SCAN": 0.342, "HSE06": 0.345, "PBEsol": 0.339}, "agreement": "The methods agree on the sign. They span 0.006, or 2% of their mean size.", "lowest_site_near_the_fault": {"height_ang": -3.2, "segregation_energy_eV": {"r2SCAN": 0.026, "HSE06": 0.028, "PBEsol": 0.022}}, "sites": [{"height_ang": -1.0, "segregation_energy_eV": {"r2SCAN": 0.342, "HSE06": 0.345, "PBEsol": 0.339}, "r2SCAN": {"without_the_guest": {"neighbours_ang": "1 P at 2.219, 2 In at 2.594, 1 In at 2.616", "bader_charge_e": -0.66}, "neighbours_ang": "1 P at 2.506, 2 In at 2.907, 1 In at 2.943", "move_off_the_site_ang": 0.04, "bader_charge_e": -0.34, "gap_on_a_mesh_that_misses_the_band_edges_eV": 1.24}}, {"height_ang": -3.2, "segregation_energy_eV": {"r2SCAN": 0.026, "HSE06": 0.028, "PBEsol": 0.022}, "r2SCAN": {"without_the_guest": {"neighbours_ang": "1 In at 2.545, 3 In at 2.553", "bader_charge_e": -0.98}, "neighbours_ang": "1 In at 2.844, 3 In at 2.850", "move_off_the_site_ang": 0.02, "bader_charge_e": -0.68, "gap_on_a_mesh_that_misses_the_band_edges_eV": 1.38}}, {"height_ang": -5.18, "segregation_energy_eV": {"r2SCAN": -0.037}, "r2SCAN": {"without_the_guest": {"neighbours_ang": "2 In at 2.558, 1 In at 2.564, 1 In at 2.573", "bader_charge_e": -0.97}, "neighbours_ang": "2 In at 2.852, 1 In at 2.867, 1 In at 2.879", "move_off_the_site_ang": 0.02, "bader_charge_e": -0.67, "gap_on_a_mesh_that_misses_the_band_edges_eV": 1.44}}, {"height_ang": -7.35, "role": "the reference", "stands_at_eV": 0.0, "r2SCAN": {"without_the_guest": {"neighbours_ang": "1 In at 2.551, 3 In at 2.559", "bader_charge_e": -0.97}, "neighbours_ang": "3 In at 2.852, 1 In at 2.863", "move_off_the_site_ang": 0.02, "bader_charge_e": -0.68, "gap_on_a_mesh_that_misses_the_band_edges_eV": 1.48}}], "clean_fault_r2SCAN": {"energy_mJ_per_m2": 469, "expansion_along_the_normal_ang": 0.007, "volume_for_each_site_ang3": 25.77}, "perfect_crystal_r2SCAN": {"space_group": "F-43m (216)", "unstrained_cell_to_which_the_indices_refer": {"a_ang": 5.907, "b_ang": 5.907, "c_ang": 5.907, "alpha": 90.0, "beta": 90.0, "gamma": 90.0}, "bulk_modulus_at_fixed_shape_and_sites_GPa": 68, "unstrained_gap_eV": 1.03}, "structures_r2SCAN": {"about": "The atoms are those nearest the guest, in Å from it, with z along the fault's normal.", "cell_ang": [[0.0, 11.814, 0.0], [-12.53, 0.0, 0.0], [0.0, 0.0, 33.429]], "at_a_height_of_-1.0_ang": ["Te 0.000 0.000 0.000", "P -0.002 1.084 2.259", "In -2.348 -1.713 0.016", "In 2.349 -1.714 0.016", "In -0.001 1.773 -2.349", "In 2.128 2.561 2.092", "In -2.131 2.561 2.092", "P 2.102 -2.887 -2.210", "P -2.104 -2.887 -2.210", "P 4.214 0.039 0.028", "P -4.214 0.038 0.028", "P -0.001 0.073 -4.223", "In -0.001 -0.618 4.230", "P 2.129 3.108 -2.197", "P -2.131 3.108 -2.197", "In 2.108 -3.442 2.126", "In -2.110 -3.442 2.126"], "at_the_reference": ["Te 0.000 0.000 0.000", "In 2.314 -1.662 0.097", "In -2.314 -1.662 0.097", "In 0.000 1.639 2.335", "In 0.000 1.645 -2.343", "P 2.123 2.986 -2.031", "P -2.123 2.986 -2.031", "P -2.105 -2.997 -2.044", "P 2.106 -2.997 -2.044", "P 4.205 0.012 0.008", "P -4.205 0.012 0.008", "P 0.000 -0.019 4.223", "P 0.000 -0.018 -4.249", "P 2.130 2.992 2.210", "P -2.130 2.992 2.210", "P 2.106 -3.004 2.232", "P -2.106 -3.005 2.232"]}, "notes_on_the_results": {"doubts": ["The two farthest sites differ by 0.037 eV, or 11% of the largest energy near the fault, so the reference is that uncertain."]}, "run_times": ["r²SCAN relaxation of the perfect crystal, in the DFT code (2 atoms): 7 s on 8 vCPUs (AMD EPYC).", "a search of a boundary's structures on the learned potential PET-MAD (32 atoms): 33 s on 16 vCPUs (Intel Xeon).", "r²SCAN relaxation of a fault, with single points of it and of the perfect crystal, in the DFT code (32 atoms): 157 s on 16 vCPUs (AMD EPYC).", "a search of a guest's sites and forms on the learned potential PET-MAD (192 atoms): 84 s on 16 vCPUs (AMD EPYC).", "r²SCAN runs of the wide cell without a guest, in the DFT code, 2 runs (192 atoms): 27 to 101 s each on 16 vCPUs (AMD EPYC, Intel Xeon).", "r²SCAN relaxation and single point of a guest at one site, in the DFT code, 4 runs (192 atoms): 373 to 954 s each on 16 vCPUs (Intel Xeon).", "HSE06 single points on r²SCAN's structures, in the DFT code (192 atoms): 1,099 s on 32 vCPUs (AMD EPYC).", "PBEsol search for the perfect crystal's volume, in the DFT code (2 atoms): 4 s on 8 vCPUs (AMD EPYC).", "PBEsol single points on r²SCAN's structures, in the DFT code, 3 runs (192 atoms): 120 to 224 s each on 16 vCPUs (AMD EPYC, Intel Xeon)."]}